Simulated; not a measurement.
{"property": "local vibrational modes of a defect", "host": "zinc-blende InP", "formula": "InP", "defect": "Si on a site of In", "symbol": "Si_In", "charge": "+1", "space_group_of_the_host": "F-43m", "series": ["Local modes of an atom on a site of In in zinc-blende InP", "Local modes of Si_In in zinc-blende InP, by charge", "Local modes of Si_In(+1) across hosts"], "method": "Every value is calculated by DFT, and not measured, in the plane-wave PAW program VASP 6.6.1, and is in the meta-GGA r²SCAN unless it's under another method's name. The cell has 64 sites, on the lattice of r²SCAN in our DFT code, with a shifted 2×2×2 k-mesh, a cutoff of 500 eV and the PAW files In_d, P_GW and Si. Its charge has a uniform background, and its forces no correction for that. Each run began with a rough one in PBEsol, from neutral atoms, whose mismatch in charge can set off a BRMIX warning there. The form and spin that it starts from were the lowest at this charge in HSE06, in a search of many sites, shapes and spins in our DFT code, on an earlier build, in which this charge is stable for some Fermi levels. That leaves out states whose carrier spreads into the host's bands. Such a search misses a lower form in about 4% of cases. r²SCAN relaxed that start, and moved the light atom (Si#1) by ±0.02 Å along three axes. The other force constants began as the perfect supercell's in r²SCAN, with guessed springs for new bonds. Those that a local mode needs were then calculated, by further moves along it, until at least 95% of it lay along calculated moves. That analysis is by our own code. To compare methods, r²SCAN, the screened hybrid HSE06 and the GGAs PBEsol and RPBE were each set to relax the defect in a cell of 64 sites with one k-point, and to move it there along the highest of those modes, up to three (only the highest of a degenerate set), allowing for a small change in their shape. All keep that one lattice. Each method's own would change its values. There is no dispersion term, spin–orbit coupling, temperature or zero-point expansion of the lattice.", "lab_check": "For modes of heavier atoms, r²SCAN passed a check against 45 measured lines in semiconductors, with none in an oxide. It found no mode for one. Its harmonic values of the rest were 2.0% off on average and 9% at worst, and its changes between defects in one host were 8% off, with the right sign in 269 of the 270 that were over 3%. HSE06 was about 2% off, and PBEsol and RPBE 3 to 4% too low. Over both H and heavier atoms, 45 isotope shifts were 4.6% off. Most of the measured lines were read in abstracts, reviews and tables, and no mode in a gap of the host's bands was among them.", "known_error": "No larger cell was tried in this host. In silicon, a cell of this size with this k-mesh mostly gave wavenumbers up to 3% lower than one of 216 sites, and another structure for H beside Pt or Ag. Harder PAW files at 950 eV changed 115 defects' modes by 0.5% on average and 7% at most. Moving every atom changed three defects' by at most 0.2%. A mode near a band's edge can count as local in one cell and not in another, and one can be missed if it's weakly localised, above all in a gap, or if it lies mostly on a displaced neighbour. Under 1,000 cm⁻¹ HSE06's values, which come from its forces, are now and then rough. ", "definitions": "A local mode here lies outside the perfect crystal's phonon bands (over 1% above their top, or in a gap and 2.5% clear of them), and has at least 30% of its kinetic energy on the light atoms and their neighbours. The defect's other atoms may have modes of their own, which are given apart, and only where they were calculated and lie over 2% above the bands. The point group is that of the atoms within about 3 Å of the defect, to 0.05 Å. Modes that it makes degenerate are given as one, at their mean, since the cell's shape and its k-points can split them, and can lower the point group too. Wavenumbers are harmonic unless they're called anharmonic, and are for each element's commonest isotope. Whether a mode shows in infrared absorption or Raman scattering isn't calculated. A light atom's force constants and own wavenumbers are with every other atom held, along its three principal axes, and aren't lines of a spectrum. Its quartiles are those of the wavenumbers among which its kinetic energy along that axis is shared once all atoms move. Inside the host's bands these are rough, since they rest mostly on the perfect crystal's force constants, and are no sharp lines. A small v is a vacancy.", "notes": ["It may have further local modes, whose calculation didn't settle."], "structure_in_r²SCAN": {"shape": "One Si lies on a 4-fold site of In, with 4 P at 2.31 Å.", "point_group": "Td", "atoms_Å": {"Si#1": "0.000 0.000 0.000", "P#2": "1.335 -1.336 -1.336", "P#3": "1.336 1.335 1.337", "P#4": "-1.335 -1.335 1.337", "P#5": "-1.336 1.337 -1.335", "In#6": "0.029 2.923 -2.921"}, "largest_force_left_eV/Å": 0.008}, "electrons_in_r²SCAN": {"net_spin_μB": 0, "least_gap_within_one_spin_at_the_k_point_eV": 1.88, "energies_of_other_net_spins_above_it_unrelaxed_with_64_sites_and_one_k_point_eV": {"2 μB": 1.82}}, "top_of_the_host's_phonon_bands_in_r²SCAN": "341 cm⁻¹, from the force constants of a perfect cell of 216 sites. Those lack the long-range field of the longest longitudinal optical waves, which may lie higher, or in a gap. Without that field a gap among the optical bands can also close, and a mode in it then isn't listed.", "local_modes": [{"r²SCAN_wavenumber_cm⁻¹": 412, "degeneracy": 3, "split_in_this_cell_into_cm⁻¹": [412, 412, 412], "lies": "21% above the host's phonon bands", "shares_of_its_kinetic_energy": {"Si#1": 0.59, "P#4": 0.1, "P#2": 0.1, "P#3": 0.1, "P#5": 0.1}, "isotopes_in_r²SCAN": [{"change": "³⁰Si in place of ²⁸Si at Si#1", "wavenumber_cm⁻¹": 404, "shift_cm⁻¹": -8.1}], "by_method_with_64_sites_and_one_k_point_cm⁻¹": {"r²SCAN": 410, "HSE06": 419, "PBEsol": 404, "RPBE": 416}, "methods'_range_as_%_of_their_mean": 3.6}, {"r²SCAN_wavenumber_cm⁻¹": 209, "degeneracy": 3, "split_in_this_cell_into_cm⁻¹": [210, 208, 207], "lies": "in the gap between the host's phonon bands, from 179 to 295 cm⁻¹", "shares_of_its_kinetic_energy": {"Si#1": 0.27, "P#2": 0.11, "P#3": 0.11, "P#4": 0.11, "P#5": 0.1, "In#6": 0.02}, "isotopes_in_r²SCAN": [{"change": "³⁰Si in place of ²⁸Si at Si#1", "wavenumber_cm⁻¹": 207, "shift_cm⁻¹": -2.0}], "by_method_with_64_sites_and_one_k_point_cm⁻¹": {"r²SCAN": 209, "HSE06": 210, "PBEsol": 203, "RPBE": 204}, "methods'_range_as_%_of_their_mean": 3.2}], "light_atoms_in_r²SCAN": [{"atom": "Si#1", "neighbours_Å": {"P#4": 2.314, "P#3": 2.314, "P#2": 2.314, "P#5": 2.314}, "principal_axes": [{"axis": "-0.36 0.56 0.75", "force_constant_eV/Å²": 11.9, "own_wavenumber_cm⁻¹": 341, "quartiles_cm⁻¹": [210, 410, 410]}, {"axis": "0.67 0.71 -0.21", "force_constant_eV/Å²": 11.9, "own_wavenumber_cm⁻¹": 340, "quartiles_cm⁻¹": [210, 410, 410]}, {"axis": "-0.65 0.43 -0.63", "force_constant_eV/Å²": 11.9, "own_wavenumber_cm⁻¹": 340, "quartiles_cm⁻¹": [210, 410, 410]}]}], "bonds_by_method_with_64_sites_and_one_k_point_Å": {"mean from Si#1 to P#4, P#3, P#2 and P#5": {"r²SCAN": 2.314, "HSE06": 2.316, "PBEsol": 2.323, "RPBE": 2.31}}, "host_crystal": {"primitive_cell_Å": ["2.9534 -2.9534 0.0000", "-2.9534 0.0000 -2.9533", "2.9534 2.9534 0.0000"], "supercell_matrices": {"64 sites": [[-2, -4, -2], [-2, 0, 2], [-2, 0, -2]]}}, "run_times": ["r²SCAN relaxation, force constants and local modes, in VASP, in the small cell, on a 2×2×2 k-mesh (64 atoms): 16,175 s on 32 vCPUs (Intel Xeon).", "r²SCAN relaxation and displacements, in VASP, in the small cell (64 atoms): 1,167 s on 16 vCPUs (Intel Xeon).", "HSE06 relaxation and displacements, in VASP, in the small cell (64 atoms): 2,038 s on 32 vCPUs (AMD EPYC).", "PBEsol relaxation and displacements, in VASP, in the small cell (64 atoms): 503 s on 16 vCPUs (AMD EPYC).", "RPBE relaxation and displacements, in VASP, in the small cell (64 atoms): 426 s on 16 vCPUs (AMD EPYC).", "r²SCAN single point at another spin, in VASP, in the small cell (64 atoms): 209 s on 16 vCPUs (Intel Xeon)."]}